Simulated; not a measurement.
{"material": "Fm-3m La(111) on R-3m LaCuO₂(01-12)", "family": "metals on semiconductors and insulators", "design": {"substrate": "LaCuO2", "film": "La Fm-3m", "fit": 1}, "method": "One abrupt interface between two stoichiometric slabs in vacuum, at 0 K, with the film strained to the substrate. Indices are on the axes of each space group's standard setting. Each crystal was relaxed beforehand in r²SCAN+rVV10 in VASP. The learned potential PET-MAD ranked its faces and endings, and with D3 chose the arrangement, and but for magnetic metals and some other magnets set the film's thinning and inner displacements and each slab's far face, which DFT holds as they are. r²SCAN+rVV10 in our DFT code (PAW, 480 eV, dipole correction) relaxed up to 6 Å on each side of the interface, and the same atoms of each slab alone, for up to three pairs of endings. The values are those of the pair with the highest work of separation less the cost of its two cuts, which is the potential's less what the bare slabs gain in DFT. Band edges are those of the unstrained bulk crystals in HSE06, plus any spin–orbit shift from r²SCAN in VASP, lined up by the atoms' potentials in each slab's middle, and followed to the interface along any field there.", "check_against_measurements": {"summary": "The barriers were compared with published measurements on 249 pairs, whatever face was measured and with a pair's two barriers related by its measured gap, and were 0.45 eV off for electrons and 0.53 for holes (root mean square), with the largest misses on wide gaps. Their differences between two substrates under one metal beat predicting none, though for electrons only narrowly without the gaps of over 5 eV, but those between two metals on one substrate didn't: they were 0.44 eV off against 0.38, though 70% of those measured at 0.2 eV or more had the right sign. The works were compared with those of 62 pairs, mostly from liquid drops on ceramics or glass and then raised by 28% (the median by which the solid metals' calculated surface energies exceed their liquids' measured surface tensions), and were 0.76 J/m² too high on average, most of all on nitrides, SiC and diamond, and their differences were worse than predicting none (1.04 against 0.54 J/m²). The dipole is unchecked. Where two metals' barriers were calculated to differ by 0.65 eV or more, the measured difference was typically a third of that, so a ranking of metals is the calculation's, and may not hold in real contacts. The 25 electron barriers that were calculated at 0.6 eV or less, with 1.5 eV or more for holes, were 0.5 eV too low on average. About a fifth of the library was added after this comparison: most of its magnets, ordered alloys and semimetals, every crystal of over 24 atoms, and those with Pr, Nd or a noble gas. Eleven electron barriers with those metals, seven of them Cr's, were then 0.77 eV off, or 0.43 without Cr on BN, which was 2.2 eV too low. Three more were stopped unfinished.", "properties": {"electron barrier": {"bar": "missed, with an error in a change of substrate of 0.63 eV, against a bar of 0.40 and 1.31 for predicting no change", "least_change_taken_as_resolved": "0.65 eV"}, "hole barrier": {"bar": "missed, with an error in a change of substrate of 0.80 eV, against a bar of 0.40 and 1.71 for predicting no change", "least_change_taken_as_resolved": "0.8 eV"}}, "failed": {"a barrier's change between two metals on one substrate": "an error of 0.44 eV, against a bar of 0.40 and 0.38 for predicting no change", "work of separation": "an error in a change of 1.04 J/m², against a bar of 0.45 and 0.54 for predicting no change"}}, "known_limit": "Against measurements of liquid metals on crystals with a gap, this method's works of separation did worse than predicting no change. They are those of ideal, clean faces, and can be many times the measured ones, above all on diamond, SiC and nitrides. Our DFT code often warns that a k-mesh, which is shifted off Γ, lacks the crystal's symmetry. For 107 bulk crystals with that warning, the HSE06 gaps were within 0.1 eV of VASP's. Its effect on the slabs is untested.", "warnings": ["Nothing tests how far the two crystals would react in time, or whether this interface could be grown. Other faces, endings or oxygen contents can give very different values."], "caution": "Some of these results are doubtful; see the notes after them.", "substrate": {"formula": "LaCuO2", "space_group": "R-3m", "lattice_lengths_A": [3.832, 3.832, 16.906], "face": "(01-12)", "cells_in_the_ending": 1, "outer_planes_before_relaxing": "O, LaCu at 0.7 Å, O at 1.3 Å", "on_the_relaxed_bare_face": "each element's outermost atom lies at a depth of 0.0 Å for O, 0.5 Å for La and 0.6 Å for Cu", "hse06_gap_eV": 3.82, "r2scan_rvv10_gap_without_spin_orbit_coupling_eV": 2.72, "spin_orbit_coupling_included": true, "bare_ionisation_energy_eV": 5.32, "bare_electron_affinity_eV": 1.51}, "film": {"formula": "La", "space_group": "Fm-3m", "lattice_lengths_A": [5.255, 5.255, 5.255], "face": "(111)", "cells_in_the_ending": 1, "outer_planes_before_relaxing": "La, La at 3.0 Å", "note": "The lattice lengths are the unstrained crystal's, and the bare levels the strained film's.", "bare_work_function_eV": 3.37}, "fit": "10 cells of La(111) on 5 of LaCuO₂(01-12), with [21-3] along [4-3-11], in 116.0 Å² and 160 atoms; the film is strained by +0.1% and −3.0% in the plane and +1.9% along its normal", "values": {"electron_barrier_eV": 1.01, "hole_barrier_eV": 2.8, "work_of_separation_J_per_m2": 1.53, "shortest_distance_across_A": 2.28, "interface_dipole_eV": 0.85}, "standard_errors": {}, "definitions": {"electron_barrier_eV": "The substrate's conduction edge less the Fermi level.", "hole_barrier_eV": "The Fermi level less the substrate's valence edge.", "work_of_separation_J_per_m2": "The energy to part the interface into two relaxed slabs, with the film still strained.", "shortest_distance_across_A": "The shortest distance between an atom of the substrate and one of the film.", "interface_dipole_eV": "How far joining raises the film's levels against the substrate's, from where a common vacuum level puts them."}, "search": ["the learned potential PET-MAD, with D3's dispersion, relaxed 32 placings, and has a work of separation of 1.69 J/m² for this one", "LaCuO₂ ends, before relaxing and in one cell of its face, in O, LaCu at 0.7 Å, O at 1.3 Å"], "other_endings": [], "bonding": "shortest distance across 2.28 Å (La–O, the film's atom first); contacts within 1.17 times their covalent radii and 0.7 Å of both atoms' shortest: La–O 9.5 per nm² at 2.28–2.47 Å, La–Cu 4.3 per nm² at 2.87–3.11 Å", "structure": {"cell_A": [[-7.664, 6.054, 0.0], [-3.832, -12.108, 0.0], [0.0, 0.0, 40.96]], "symbols": "O La Cu O O La Cu O O La Cu O O La Cu O O La Cu O O La Cu O O La Cu O O La Cu O O La Cu O O La Cu O O La Cu O O La Cu O O La Cu O O La Cu O O La Cu O O La Cu O O La Cu O O La Cu O O La Cu O O La Cu O O La Cu O O La Cu O O La Cu O O La Cu O O La Cu O O La Cu O O La Cu O O La Cu O O La Cu O O La Cu O La La La La La La La La La La La La La La La La La La La La La La La La La La La La La La La La La La La La La La La La", "substrate_atoms": 120, "positions_from_the_learned_potential_A": [[-7.66, -1.4, 6.63], [-5.74, -0.2, 7.11], [-7.66, -3.09, 7.2], [-3.83, -4.81, 7.71], [-5.74, -0.2, 9.46], [-7.66, -4.87, 10.1], [-5.74, -1.87, 10.13], [-5.75, -3.55, 10.78], [-7.66, -4.99, 12.54], [-5.75, -3.64, 13.2], [-7.66, -0.61, 13.2], [-3.83, -2.29, 13.85], [-5.75, -3.78, 15.63], [-7.66, -2.43, 16.28], [-5.75, -5.45, 16.28], [-5.75, -1.07, 16.94], [-7.69, -2.56, 18.77], [-5.72, -1.24, 19.36], [-7.7, -4.2, 19.51], [-3.91, -5.84, 19.94], [-5.63, -0.97, 21.77], [-7.75, -6.52, 22.52], [-5.14, -2.14, 23.27], [-6.51, -5.37, 24.33], [-7.66, 4.65, 6.63], [-9.58, -6.26, 7.11], [-7.66, 2.96, 7.2], [-3.83, 1.24, 7.71], [-9.57, -6.25, 9.46], [-7.66, 1.18, 10.1], [-5.74, 4.19, 10.13], [-5.75, 2.51, 10.78], [-7.66, 1.06, 12.54], [-5.75, 2.42, 13.2], [-7.66, 5.44, 13.2], [-7.66, -8.34, 13.85], [-5.75, 2.28, 15.63], [-7.66, 3.63, 16.28], [-5.75, 0.6, 16.28], [-9.58, -7.13, 16.94], [-7.62, 3.56, 18.73], [-9.63, -7.08, 19.29], [-7.65, 1.89, 19.42], [-3.79, 0.23, 19.85], [-9.91, -7.14, 21.69], [-7.6, 0.11, 22.33], [-6.28, 3.37, 22.48], [-5.91, 1.68, 23.07], [-3.83, -1.4, 6.63], [-1.91, -0.2, 7.11], [-3.83, -3.09, 7.2], [-7.66, 1.24, 7.71], [-1.91, -0.2, 9.46], [-3.83, -4.87, 10.1], [-1.91, -1.87, 10.13], [-1.92, -3.55, 10.78], [-3.83, -4.99, 12.54], [-1.92, -3.64, 13.2], [-3.83, -0.61, 13.2], [-7.66, 3.77, 13.85], [-1.92, -3.78, 15.63], [-3.83, -2.43, 16.28], [-1.92, -5.45, 16.28], [-1.92, -1.07, 16.94], [-3.79, -2.5, 18.71], [-1.89, -1.22, 19.42], [-3.7, -4.14, 19.41], [-7.56, 0.16, 19.97], [-1.88, -0.79, 22.0], [-3.88, -5.78, 22.27], [-1.8, -3.81, 21.03], [-2.5, -4.65, 24.16], [-7.66, -7.46, 6.63], [-5.74, -6.26, 7.11], [-3.83, 2.96, 7.2], [-3.83, -10.87, 7.71], [-5.74, -6.25, 9.46], [-3.83, 1.18, 10.1], [-5.74, -7.92, 10.13], [-5.75, -9.6, 10.78], [-3.83, 1.06, 12.54], [-5.75, -9.69, 13.2], [-7.66, -6.67, 13.2], [-3.83, -8.34, 13.85], [-5.75, -9.83, 15.63], [-7.66, -8.48, 16.28], [-1.92, 0.6, 16.28], [-5.75, -7.13, 16.94], [-7.72, -8.48, 18.75], [-5.78, -7.17, 19.35], [-3.85, 1.91, 19.23], [-3.92, -11.79, 19.93], [-5.65, -7.24, 21.83], [-3.87, 0.65, 22.14], [-5.01, -8.45, 23.43], [-5.81, -10.34, 23.11], [-3.83, -7.46, 6.63], [-9.58, -0.2, 7.11], [-3.83, -9.14, 7.2], [-7.66, -4.81, 7.71], [-9.57, -0.2, 9.46], [-3.83, -10.93, 10.1], [-9.58, -1.87, 10.13], [-9.58, -3.55, 10.78], [-3.83, -11.04, 12.54], [-9.58, -3.64, 13.2], [-3.83, -6.67, 13.2], [-7.66, -2.29, 13.85], [-9.58, -3.78, 15.63], [-3.83, -8.48, 16.28], [-9.58, -5.45, 16.28], [-9.58, -1.07, 16.94], [-3.84, -8.45, 18.72], [-9.57, -1.1, 19.34], [-3.88, -10.14, 19.26], [-7.71, -5.85, 20.26], [-9.64, -0.91, 21.76], [-3.8, -11.37, 22.24], [-10.04, -1.86, 23.49], [-9.46, -5.21, 23.76], [-3.69, -0.46, 34.33], [-2.23, -2.05, 31.51], [-6.23, -3.11, 28.41], [-5.25, -1.09, 26.0], [-7.91, 4.38, 34.33], [-6.45, 2.8, 31.51], [-2.79, -3.85, 28.68], [-1.9, -2.43, 23.56], [-2.93, -4.09, 34.33], [-9.13, 0.37, 31.51], [-4.96, -6.37, 28.69], [-4.61, -4.4, 25.34], [-5.61, -6.52, 34.33], [-4.15, -8.1, 31.51], [-4.17, 3.24, 28.31], [-6.8, -7.06, 26.03], [-4.46, 3.17, 34.33], [-3.0, 1.59, 31.51], [-6.81, 0.86, 28.79], [-5.73, 2.26, 25.29], [-7.14, 0.75, 34.33], [-5.68, -0.84, 31.51], [-9.21, -1.73, 28.4], [-9.03, 0.28, 25.82], [-9.82, -1.67, 34.33], [-8.36, -3.26, 31.51], [-4.47, -10.16, 28.59], [-3.48, -8.62, 26.06], [-4.84, -10.15, 34.33], [-11.05, -5.68, 31.51], [-3.39, -0.43, 28.46], [-2.15, 1.37, 25.34], [-6.38, -2.88, 34.33], [-4.92, -4.47, 31.51], [-8.8, -5.25, 28.37], [-8.06, -3.62, 24.77], [-9.06, -5.31, 34.33], [-7.6, -6.89, 31.51], [-7.8, 4.24, 28.0], [-10.34, -6.39, 25.58]], "relaxed_positions_A": [[-7.66, -1.4, 6.63], [-5.74, -0.2, 7.11], [-7.66, -3.09, 7.2], [-3.83, -4.81, 7.71], [-5.74, -0.2, 9.46], [-7.66, -4.87, 10.1], [-5.74, -1.87, 10.13], [-5.75, -3.55, 10.78], [-7.66, -4.99, 12.54], [-5.75, -3.64, 13.2], [-7.66, -0.61, 13.2], [-3.83, -2.29, 13.85], [-5.75, -3.78, 15.63], [-7.66, -2.43, 16.28], [-5.75, -5.45, 16.28], [-5.75, -1.07, 16.94], [-7.69, -2.64, 18.76], [-5.7, -1.31, 19.4], [-7.7, -4.28, 19.48], [-3.91, -5.91, 19.93], [-5.6, -1.05, 21.79], [-7.73, -6.56, 22.55], [-5.2, -2.22, 23.35], [-6.46, -5.46, 24.35], [-7.66, 4.65, 6.63], [-9.58, -6.26, 7.11], [-7.66, 2.96, 7.2], [-3.83, 1.24, 7.71], [-9.57, -6.25, 9.46], [-7.66, 1.18, 10.1], [-5.74, 4.19, 10.13], [-5.75, 2.51, 10.78], [-7.66, 1.06, 12.54], [-5.75, 2.42, 13.2], [-7.66, 5.44, 13.2], [-7.66, -8.34, 13.85], [-5.75, 2.28, 15.63], [-7.66, 3.63, 16.28], [-5.75, 0.6, 16.28], [-9.58, -7.13, 16.94], [-7.6, 3.47, 18.71], [-9.62, -7.19, 19.33], [-7.63, 1.8, 19.4], [-3.78, 0.15, 19.83], [-9.89, -7.23, 21.7], [-7.58, -0.0, 22.36], [-6.2, 3.24, 22.41], [-5.92, 1.58, 23.1], [-3.83, -1.4, 6.63], [-1.91, -0.2, 7.11], [-3.83, -3.09, 7.2], [-7.66, 1.24, 7.71], [-1.91, -0.2, 9.46], [-3.83, -4.87, 10.1], [-1.91, -1.87, 10.13], [-1.92, -3.55, 10.78], [-3.83, -4.99, 12.54], [-1.92, -3.64, 13.2], [-3.83, -0.61, 13.2], [-7.66, 3.77, 13.85], [-1.92, -3.78, 15.63], [-3.83, -2.43, 16.28], [-1.92, -5.45, 16.28], [-1.92, -1.07, 16.94], [-3.79, -2.57, 18.68], [-1.88, -1.3, 19.48], [-3.69, -4.21, 19.39], [-7.56, 0.07, 19.94], [-1.87, -0.89, 21.96], [-3.89, -5.81, 22.3], [-1.77, -3.92, 21.03], [-2.48, -4.72, 24.24], [-7.66, -7.46, 6.63], [-5.74, -6.26, 7.11], [-3.83, 2.96, 7.2], [-3.83, -10.87, 7.71], [-5.74, -6.25, 9.46], [-3.83, 1.18, 10.1], [-5.74, -7.92, 10.13], [-5.75, -9.6, 10.78], [-3.83, 1.06, 12.54], [-5.75, -9.69, 13.2], [-7.66, -6.67, 13.2], [-3.83, -8.34, 13.85], [-5.75, -9.83, 15.63], [-7.66, -8.48, 16.28], [-1.92, 0.6, 16.28], [-5.75, -7.13, 16.94], [-7.7, -8.57, 18.72], [-5.76, -7.27, 19.41], [-3.84, 1.83, 19.2], [-3.88, -11.88, 19.91], [-5.63, -7.34, 21.84], [-3.84, 0.58, 22.16], [-4.93, -8.5, 23.48], [-5.74, -10.42, 23.12], [-3.83, -7.46, 6.63], [-9.58, -0.2, 7.11], [-3.83, -9.14, 7.2], [-7.66, -4.81, 7.71], [-9.57, -0.2, 9.46], [-3.83, -10.93, 10.1], [-9.58, -1.87, 10.13], [-9.58, -3.55, 10.78], [-3.83, -11.04, 12.54], [-9.58, -3.64, 13.2], [-3.83, -6.67, 13.2], [-7.66, -2.29, 13.85], [-9.58, -3.78, 15.63], [-3.83, -8.48, 16.28], [-9.58, -5.45, 16.28], [-9.58, -1.07, 16.94], [-3.83, -8.55, 18.7], [-9.57, -1.17, 19.38], [-3.86, -10.24, 19.23], [-7.68, -5.93, 20.23], [-9.68, -0.97, 21.77], [-3.78, -11.48, 22.28], [-9.98, -1.91, 23.52], [-9.41, -5.31, 23.84], [-4.97, -0.92, 34.61], [-3.51, -2.5, 31.78], [-6.27, -2.93, 28.54], [-4.97, -1.17, 26.06], [-9.19, 3.92, 34.61], [-7.73, 2.34, 31.78], [-2.81, -4.05, 28.76], [-1.94, -2.46, 23.63], [-4.21, -4.55, 34.61], [-10.41, -0.08, 31.78], [-5.18, -6.33, 28.69], [-4.6, -4.5, 25.44], [-6.89, -6.97, 34.61], [-5.43, -8.56, 31.78], [-4.38, 3.21, 28.59], [-6.78, -7.25, 26.02], [-5.74, 2.71, 34.61], [-4.28, 1.13, 31.78], [-6.84, 0.96, 28.71], [-5.68, 2.17, 25.31], [-8.42, 0.29, 34.61], [-6.96, -1.29, 31.78], [-9.5, -1.69, 28.8], [-8.9, 0.22, 25.84], [-11.1, -2.13, 34.61], [-9.64, -3.72, 31.78], [-4.55, -10.19, 28.58], [-3.33, -8.57, 26.14], [-6.12, -10.61, 34.61], [-12.32, -6.14, 31.78], [-3.27, -0.41, 28.6], [-2.08, 1.38, 25.37], [-7.65, -3.34, 34.61], [-6.19, -4.93, 31.78], [-8.73, -5.28, 28.47], [-8.02, -3.7, 24.86], [-10.34, -5.76, 34.61], [-8.88, -7.35, 31.78], [-8.01, 4.21, 28.11], [-10.36, -6.46, 25.68]], "largest_force_eV_per_A": 0.338}, "notes_on_the_results": {"warnings": ["The joined cell has rearranged, moving an atom of Cu in LaCuO₂ by 1.7 Å and an atom of La in La by 2.0 Å, and another search could end elsewhere.", "The crystals have begun to react or mix, and the values include that. These atoms have lost at least half of their shortest bonds to their own crystal, and are bonded to the other: 3 Cu of LaCuO₂ (from O to La) and 4 O of LaCuO₂ (from Cu to La).", "In the joined cell, through much of the slab of La, some distances between neighbours have changed by about 0.5 Å beyond any strain, so it may no longer have the structure that is named.", "Relaxation hadn't settled in the joined cell (0.34 eV/Å)."]}, "run_times": ["structure search with the learned potential PET-MAD and D3 (160 atoms): 268 s on 16 vCPUs (Intel Xeon).", "r²SCAN+rVV10 potentials and edges of a bulk crystal in our DFT code (4 atoms): 9 s on 16 vCPUs (Intel Xeon).", "HSE06 band edges of a bulk crystal in our DFT code (4 atoms): 7 s on 16 vCPUs (AMD EPYC).", "r²SCAN+rVV10 relaxation of a slab in our DFT code, 6 runs (40 to 160 atoms): 534 to 7,139 s each on 16 vCPUs (AMD EPYC, Intel Xeon).", "r²SCAN+rVV10 single point of a slab in our DFT code (160 atoms): 2,008 s on 60 vCPUs (Intel Xeon).", "r²SCAN+rVV10 relaxation of a slab in our DFT code (120 atoms): 120 s on 16 vCPUs (AMD EPYC).", "r²SCAN+rVV10 single point of a slab in our DFT code (120 atoms): 272 s on 16 vCPUs (AMD EPYC).", "r²SCAN+rVV10 single point of a slab in our DFT code (40 atoms): 263 s on 16 vCPUs (Intel Xeon)."]}